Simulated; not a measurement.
{"series": "Reactions of Pt(CH3)2(cod) in the gas: oxidative addition", "what_changes": "the other molecule", "about": "These values are gathered from the members' own records, and the series may have further members that aren't given here. A pair of members is compared in the methods that have both. The methods disagree on it if two put it in opposite orders, each by more than any stated margin, and it's otherwise too close to tell if one is within that margin. Signs are counted likewise. A percentage is null where the mean size is within the margin. Agreement between methods doesn't show that they're right.", "quantities": [{"quantity": "the reaction's enthalpy at 298 K, in kJ/mol", "methods_and_checks": ["Single points in def2-TZVPD in PySCF, on ωB97X-D3(BJ) structures (or in a few cases ωB97X-V's) that the learned potential OrbMol-v2 proposed, with harmonic thermal terms. Each is one reaction of free molecules in the gas, which was listed by rule, and the pair may react faster in another way. Against measurements on small molecules, ωB97M-V missed three of our five marks. Its reaction enthalpies are off by 7 kJ/mol on average (8%) in 27 cases with no transition metal, which passed, and by 20 (24%) in 14 with one, which missed. Its 16 rates of abstraction are off threefold on average, which passed. Its 12 other rates are off twentyfold, and their changes between like cases by 106%, which missed. The worst are its only two of transition metals: Ti(NMe2)4 with NH3 is ten million times too slow, for no known reason, and Fe(CO)4 with H2, which changes spin, 20,000 times too fast. Its 20 activation energies are off by 7 kJ/mol (42%), which missed. In that order CCSD(T), which lacks that Ti case, is off by 6%, 16%, elevenfold, eightfold and 21%. Four more cases have no calculated rate. Nearly all the rates are of silanes and germanes, and none is of Mo, W, Ru, Rh or Ir, nor of an exchange between centres, a silylation, an addition to an oxo or a transfer of O."], "members": [{"member": "Pt(CH3)2(cod) + CH3CH2I → Pt(C2H5)(CH3)2(cod)I (cod is 1,5-cyclooctadiene, C8H12)", "note": "Its own record has doubts.", "ωB97M-V": -14.9, "PW6B95-D3(BJ)": -17.8, "PBE0-D3(BJ)": -6.1, "r²SCAN-D4": -7.1}, {"member": "Pt(CH3)2(cod) + CH3OH → PtH(CH3O)(CH3)2(cod) (cod is 1,5-cyclooctadiene, C8H12)", "note": "Its own record has doubts.", "ωB97M-V": 92.2, "PW6B95-D3(BJ)": 99.2, "PBE0-D3(BJ)": 102.1, "r²SCAN-D4": 79.8}, {"member": "Pt(CH3)2(cod) + CH4 → PtH(CH3)3(cod) (cod is 1,5-cyclooctadiene, C8H12)", "note": "Its own record has doubts.", "ωB97M-V": 130.4, "PW6B95-D3(BJ)": 143.1, "PBE0-D3(BJ)": 133.5, "r²SCAN-D4": 127.0}, {"member": "Pt(CH3)2(cod) + Cl2 → Pt(CH3)2(cod)Cl2 (cod is 1,5-cyclooctadiene, C8H12)", "note": "Its own record has doubts.", "ωB97M-V": -193.3, "PW6B95-D3(BJ)": -192.8, "PBE0-D3(BJ)": -183.3, "r²SCAN-D4": -196.5}, {"member": "Pt(CH3)2(cod) + GeH4 → PtH(GeH3)(CH3)2(cod) (cod is 1,5-cyclooctadiene, C8H12)", "note": "Its own record has doubts.", "ωB97M-V": 12.4, "PW6B95-D3(BJ)": 21.4, "PBE0-D3(BJ)": 11.7, "r²SCAN-D4": 15.3}, {"member": "Pt(CH3)2(cod) + H2 → PtH2(CH3)2(cod) (cod is 1,5-cyclooctadiene, C8H12)", "note": "Its own record has doubts.", "ωB97M-V": 60.5, "PW6B95-D3(BJ)": 73.9, "PBE0-D3(BJ)": 58.6, "r²SCAN-D4": 56.3}, {"member": "Pt(CH3)2(cod) + H2O → PtH(CH3)2(cod)(OH) (cod is 1,5-cyclooctadiene, C8H12)", "note": "Its own record has doubts.", "ωB97M-V": 97.5, "PBE0-D3(BJ)": 107.5, "r²SCAN-D4": 85.5}, {"member": "Pt(CH3)2(cod) + H2S → PtH(CH3)2(cod)(SH) (cod is 1,5-cyclooctadiene, C8H12)", "note": "Its own record has doubts.", "ωB97M-V": 25.6, "PW6B95-D3(BJ)": 30.9, "PBE0-D3(BJ)": 25.7, "r²SCAN-D4": 21.2}, {"member": "Pt(CH3)2(cod) + HBr → PtH(CH3)2(cod)Br (cod is 1,5-cyclooctadiene, C8H12)", "note": "Its own record has doubts.", "ωB97M-V": -32.7, "PW6B95-D3(BJ)": -27.0, "PBE0-D3(BJ)": -28.1, "r²SCAN-D4": -33.1}, {"member": "Pt(CH3)2(cod) + HCl → PtH(CH3)2(cod)Cl (cod is 1,5-cyclooctadiene, C8H12)", "note": "Its own record has doubts.", "ωB97M-V": -14.1, "PW6B95-D3(BJ)": -7.4, "PBE0-D3(BJ)": -7.7, "r²SCAN-D4": -17.6}, {"member": "Pt(CH3)2(cod) + HF → PtH(CH3)2(cod)F (cod is 1,5-cyclooctadiene, C8H12)", "note": "Its own record has doubts.", "ωB97M-V": 45.6, "PW6B95-D3(BJ)": 52.7, "PBE0-D3(BJ)": 58.4, "r²SCAN-D4": 31.2}, {"member": "Pt(CH3)2(cod) + HI → PtH(CH3)2(cod)I (cod is 1,5-cyclooctadiene, C8H12)", "note": "Its own record has doubts.", "ωB97M-V": -39.8, "PW6B95-D3(BJ)": -36.2, "PBE0-D3(BJ)": -38.6, "r²SCAN-D4": -37.4}, {"member": "Pt(CH3)2(cod) + N2H4 → Pt(CH3)2(NH2)2(cod) (cod is 1,5-cyclooctadiene, C8H12)", "note": "Its own record has doubts.", "ωB97M-V": 29.1, "PW6B95-D3(BJ)": 34.2, "PBE0-D3(BJ)": 43.9, "r²SCAN-D4": 16.5}, {"member": "Pt(CH3)2(cod) + NH3 → PtH(CH3)2(NH2)(cod) (cod is 1,5-cyclooctadiene, C8H12)", "note": "Its own record has doubts.", "ωB97M-V": 127.1, "PW6B95-D3(BJ)": 136.4, "PBE0-D3(BJ)": 131.9, "r²SCAN-D4": 117.3}, {"member": "Pt(CH3)2(cod) + PH3 → PtH(CH3)2(PH2)(cod) (cod is 1,5-cyclooctadiene, C8H12)", "note": "Its own record has doubts.", "ωB97M-V": 42.5, "PW6B95-D3(BJ)": 47.8, "PBE0-D3(BJ)": 38.0, "r²SCAN-D4": 38.3}, {"member": "Pt(CH3)2(cod) + Si2H6 → Pt(SiH3)2(CH3)2(cod) (cod is 1,5-cyclooctadiene, C8H12)", "note": "Its own record has doubts.", "ωB97M-V": -50.0, "PW6B95-D3(BJ)": -36.5, "PBE0-D3(BJ)": -36.4, "r²SCAN-D4": -28.3}, {"member": "Pt(CH3)2(cod) + SiH2Cl2 → Pt(SiH2Cl)(CH3)2(cod)Cl (cod is 1,5-cyclooctadiene, C8H12)", "note": "Its own record has doubts.", "ωB97M-V": 17.7, "PW6B95-D3(BJ)": 17.7, "PBE0-D3(BJ)": 26.6, "r²SCAN-D4": 29.0}, {"member": "Pt(CH3)2(cod) + SiH2Cl2 → PtH(SiHCl2)(CH3)2(cod) (cod is 1,5-cyclooctadiene, C8H12)", "note": "Its own record has doubts.", "ωB97M-V": -26.4, "PW6B95-D3(BJ)": -14.3, "PBE0-D3(BJ)": -22.1, "r²SCAN-D4": -18.3}, {"member": "Pt(CH3)2(cod) + SiH4 → PtH(SiH3)(CH3)2(cod) (cod is 1,5-cyclooctadiene, C8H12)", "note": "Its own record has doubts.", "ωB97M-V": 4.3, "PW6B95-D3(BJ)": 16.6, "PBE0-D3(BJ)": 8.2, "r²SCAN-D4": 8.9}], "agreement": {"margin": 4.0, "all methods": {"on_each_member's_sign": {"agree": 19, "disagree": 0}, "on_each_pair's_order": {"agree": 154, "disagree": 8, "too_close_to_tell": 9}}, "PBE0-D3(BJ) against ωB97M-V": {"on_each_member's_sign": {"agree": 19, "disagree": 0}, "on_each_pair's_order": {"agree": 162, "disagree": 1, "too_close_to_tell": 8}, "mean_difference": 5.79, "mean_absolute_difference_as_percent_of_the_mean_size": 11.8, "mean_absolute_difference_in_changes_between_members_as_percent_of_their_mean_size": 7.9}, "r²SCAN-D4 against ωB97M-V": {"on_each_member's_sign": {"agree": 19, "disagree": 0}, "on_each_pair's_order": {"agree": 160, "disagree": 4, "too_close_to_tell": 7}, "mean_difference": -1.35, "mean_absolute_difference_as_percent_of_the_mean_size": 13.6, "mean_absolute_difference_in_changes_between_members_as_percent_of_their_mean_size": 13.1}, "PW6B95-D3(BJ) against ωB97M-V": {"on_each_member's_sign": {"agree": 18, "disagree": 0}, "on_each_pair's_order": {"agree": 145, "disagree": 0, "too_close_to_tell": 8}, "mean_difference": 6.98, "mean_absolute_difference_as_percent_of_the_mean_size": 13.7, "mean_absolute_difference_in_changes_between_members_as_percent_of_their_mean_size": 6.9}}}, {"quantity": "the enthalpy of the fastest path's highest saddle over the free reactants at 298 K, in kJ/mol", "methods_and_checks": ["Single points in def2-TZVPD in PySCF, on ωB97X-D3(BJ) structures (or in a few cases ωB97X-V's) that the learned potential OrbMol-v2 proposed, with harmonic thermal terms. Each is one reaction of free molecules in the gas, which was listed by rule, and the pair may react faster in another way. Against measurements on small molecules, ωB97M-V missed three of our five marks. Its reaction enthalpies are off by 7 kJ/mol on average (8%) in 27 cases with no transition metal, which passed, and by 20 (24%) in 14 with one, which missed. Its 16 rates of abstraction are off threefold on average, which passed. Its 12 other rates are off twentyfold, and their changes between like cases by 106%, which missed. The worst are its only two of transition metals: Ti(NMe2)4 with NH3 is ten million times too slow, for no known reason, and Fe(CO)4 with H2, which changes spin, 20,000 times too fast. Its 20 activation energies are off by 7 kJ/mol (42%), which missed. In that order CCSD(T), which lacks that Ti case, is off by 6%, 16%, elevenfold, eightfold and 21%. Four more cases have no calculated rate. Nearly all the rates are of silanes and germanes, and none is of Mo, W, Ru, Rh or Ir, nor of an exchange between centres, a silylation, an addition to an oxo or a transfer of O."], "members": [{"member": "Pt(CH3)2(cod) + CH3CH2I → Pt(C2H5)(CH3)2(cod)I (cod is 1,5-cyclooctadiene, C8H12)", "note": "Its own record has doubts.", "ωB97M-V": 153.5, "PW6B95-D3(BJ)": 142.0, "PBE0-D3(BJ)": 149.3, "r²SCAN-D4": 144.7}, {"member": "Pt(CH3)2(cod) + CH3OH → PtH(CH3O)(CH3)2(cod) (cod is 1,5-cyclooctadiene, C8H12)", "note": "Its own record has doubts.", "ωB97M-V": 189.8, "PW6B95-D3(BJ)": 187.7, "PBE0-D3(BJ)": 189.6, "r²SCAN-D4": 166.1}, {"member": "Pt(CH3)2(cod) + CH4 → PtH(CH3)3(cod) (cod is 1,5-cyclooctadiene, C8H12)", "note": "Its own record has doubts.", "ωB97M-V": 204.9, "PW6B95-D3(BJ)": 216.7, "PBE0-D3(BJ)": 199.8, "r²SCAN-D4": 196.5}, {"member": "Pt(CH3)2(cod) + Cl2 → Pt(CH3)2(cod)Cl2 (cod is 1,5-cyclooctadiene, C8H12)", "note": "Its own record has doubts.", "ωB97M-V": 103.2, "PW6B95-D3(BJ)": 82.9, "PBE0-D3(BJ)": 87.7, "r²SCAN-D4": 52.1}, {"member": "Pt(CH3)2(cod) + GeH4 → PtH(GeH3)(CH3)2(cod) (cod is 1,5-cyclooctadiene, C8H12)", "note": "Its own record has doubts.", "ωB97M-V": 57.3, "PW6B95-D3(BJ)": 62.0, "PBE0-D3(BJ)": 52.6, "r²SCAN-D4": 58.1}, {"member": "Pt(CH3)2(cod) + H2 → PtH2(CH3)2(cod) (cod is 1,5-cyclooctadiene, C8H12)", "note": "Its own record has doubts.", "ωB97M-V": 101.8, "PW6B95-D3(BJ)": 114.4, "PBE0-D3(BJ)": 96.6, "r²SCAN-D4": 96.4}, {"member": "Pt(CH3)2(cod) + H2O → PtH(CH3)2(cod)(OH) (cod is 1,5-cyclooctadiene, C8H12)", "note": "Its own record has doubts.", "ωB97M-V": 191.6, "PW6B95-D3(BJ)": 190.3, "PBE0-D3(BJ)": 194.4, "r²SCAN-D4": 173.5}, {"member": "Pt(CH3)2(cod) + H2S → PtH(CH3)2(cod)(SH) (cod is 1,5-cyclooctadiene, C8H12)", "note": "Its own record has doubts.", "ωB97M-V": 91.4, "PW6B95-D3(BJ)": 85.5, "PBE0-D3(BJ)": 83.7, "r²SCAN-D4": 81.0}, {"member": "Pt(CH3)2(cod) + HBr → PtH(CH3)2(cod)Br (cod is 1,5-cyclooctadiene, C8H12)", "note": "Its own record has doubts.", "ωB97M-V": 72.6, "PW6B95-D3(BJ)": 67.8, "PBE0-D3(BJ)": 59.3, "r²SCAN-D4": 52.8}, {"member": "Pt(CH3)2(cod) + HCl → PtH(CH3)2(cod)Cl (cod is 1,5-cyclooctadiene, C8H12)", "note": "Its own record has doubts.", "ωB97M-V": 100.9, "PW6B95-D3(BJ)": 96.4, "PBE0-D3(BJ)": 92.9, "r²SCAN-D4": 82.1}, {"member": "Pt(CH3)2(cod) + HF → PtH(CH3)2(cod)F (cod is 1,5-cyclooctadiene, C8H12)", "note": "Its own record has doubts.", "ωB97M-V": 174.4, "PBE0-D3(BJ)": 178.4, "r²SCAN-D4": 153.3}, {"member": "Pt(CH3)2(cod) + HI → PtH(CH3)2(cod)I (cod is 1,5-cyclooctadiene, C8H12)", "note": "Its own record has doubts.", "ωB97M-V": 47.1, "PW6B95-D3(BJ)": 40.3, "PBE0-D3(BJ)": 31.5, "r²SCAN-D4": 31.0}, {"member": "Pt(CH3)2(cod) + N2H4 → Pt(CH3)2(NH2)2(cod) (cod is 1,5-cyclooctadiene, C8H12)", "note": "Its own record has doubts.", "ωB97M-V": 270.5, "PW6B95-D3(BJ)": 259.4, "PBE0-D3(BJ)": 263.0, "r²SCAN-D4": 228.2}, {"member": "Pt(CH3)2(cod) + NH3 → PtH(CH3)2(NH2)(cod) (cod is 1,5-cyclooctadiene, C8H12)", "note": "Its own record has doubts.", "ωB97M-V": 198.0, "PW6B95-D3(BJ)": 200.5, "PBE0-D3(BJ)": 200.1, "r²SCAN-D4": 188.4}, {"member": "Pt(CH3)2(cod) + PH3 → PtH(CH3)2(PH2)(cod) (cod is 1,5-cyclooctadiene, C8H12)", "note": "Its own record has doubts.", "ωB97M-V": 88.8, "PW6B95-D3(BJ)": 90.8, "PBE0-D3(BJ)": 75.7, "r²SCAN-D4": 77.0}, {"member": "Pt(CH3)2(cod) + Si2H6 → Pt(SiH3)2(CH3)2(cod) (cod is 1,5-cyclooctadiene, C8H12)", "note": "Its own record has doubts.", "ωB97M-V": 67.7, "PW6B95-D3(BJ)": 61.4, "PBE0-D3(BJ)": 66.2, "r²SCAN-D4": 74.1}, {"member": "Pt(CH3)2(cod) + SiH2Cl2 → Pt(SiH2Cl)(CH3)2(cod)Cl (cod is 1,5-cyclooctadiene, C8H12)", "note": "Its own record has doubts.", "ωB97M-V": 88.3, "PW6B95-D3(BJ)": 81.0, "PBE0-D3(BJ)": 87.9, "r²SCAN-D4": 91.3}, {"member": "Pt(CH3)2(cod) + SiH2Cl2 → PtH(SiHCl2)(CH3)2(cod) (cod is 1,5-cyclooctadiene, C8H12)", "note": "Its own record has doubts.", "ωB97M-V": 44.3, "PW6B95-D3(BJ)": 46.6, "PBE0-D3(BJ)": 37.3, "r²SCAN-D4": 45.8}, {"member": "Pt(CH3)2(cod) + SiH4 → PtH(SiH3)(CH3)2(cod) (cod is 1,5-cyclooctadiene, C8H12)", "note": "Its own record has doubts.", "ωB97M-V": 57.8, "PW6B95-D3(BJ)": 60.2, "PBE0-D3(BJ)": 51.4, "r²SCAN-D4": 57.0}], "agreement": {"margin": 4.0, "all methods": {"on_each_member's_sign": {"agree": 19, "disagree": 0}, "on_each_pair's_order": {"agree": 146, "disagree": 13, "too_close_to_tell": 12}}, "PBE0-D3(BJ) against ωB97M-V": {"on_each_member's_sign": {"agree": 19, "disagree": 0}, "on_each_pair's_order": {"agree": 158, "disagree": 1, "too_close_to_tell": 12}, "mean_difference": -5.61, "mean_absolute_difference_as_percent_of_the_mean_size": 5.4, "mean_absolute_difference_in_changes_between_members_as_percent_of_their_mean_size": 9.3}, "r²SCAN-D4 against ωB97M-V": {"on_each_member's_sign": {"agree": 19, "disagree": 0}, "on_each_pair's_order": {"agree": 149, "disagree": 10, "too_close_to_tell": 12}, "mean_difference": -13.4, "mean_absolute_difference_as_percent_of_the_mean_size": 12.1, "mean_absolute_difference_in_changes_between_members_as_percent_of_their_mean_size": 21.8}, "PW6B95-D3(BJ) against ωB97M-V": {"on_each_member's_sign": {"agree": 18, "disagree": 0}, "on_each_pair's_order": {"agree": 139, "disagree": 1, "too_close_to_tell": 13}, "mean_difference": -2.42, "mean_absolute_difference_as_percent_of_the_mean_size": 5.6, "mean_absolute_difference_in_changes_between_members_as_percent_of_their_mean_size": 12.5}}}]}